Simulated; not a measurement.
{"formula": "BiScBr6", "space_group": "C2", "property": "band gap", "method": {"name": "HSE06, without phonons or spin–orbit coupling, but for the values that name the coupling", "program": "dft", "known_error": "In our tests on 56 compounds of Tl, Pb or Bi, HSE06 without spin–orbit coupling missed the measured gap by 0.5 eV on average, and was usually too wide."}, "notes": ["HSE06's band edges were sought on its k-mesh, at points where the ground state's bands lie at or near their edges, and where its own levels pointed to a narrower gap. So a place that symmetry doesn't fix is usually taken from those bands, and is only rough.", "The change that spin–orbit coupling makes to the gap is from HSE06 made self-consistent with it.", "In our tests on 16 gaps under 4 eV, HSE06 with the coupling was 0.2 eV narrower than measured on average, and it can be 1 eV narrower in an ionic crystal.", "Coordinates of k are in the reciprocal axes of the conventional cell."], "values": {"band_gap_eV": 4.15, "gap_type": "indirect", "valence_top_at": "near k = (0.18, 0.35, 0.18)", "conduction_bottom_at": "near k = (0.44, 0, −0.44)", "least_direct_gap_eV": 4.21, "least_direct_gap_at": "near k = (0.18, 0.35, 0.18)", "band_gap_with_spin_orbit_eV": 3.11, "least_direct_gap_with_spin_orbit_eV": 3.18}, "structure": {"cell": {"a": 6.936, "b": 12.03, "c": 6.701, "beta": 110.01}, "sites": [["Bi", "2a", 0, 0, 0], ["Sc", "2a", 0, 0.3324, 0], ["Br", "4c", 0.2346, 0.1777, 0.2519], ["Br", "4c", 0.2309, 0.3322, 0.7559], ["Br", "4c", 0.2371, 0.4874, 0.2486]], "relaxed_in": "r²SCAN+rVV10", "starting_structure": "a guess, made by putting other elements into another crystal's structure, and relaxing or resizing it with learned potentials"}, "ground_state": {"method": "r²SCAN+rVV10", "program": "dft", "energy_above_hull_meV_per_atom": 3, "band_gap_eV": 3.34, "band_gap_with_spin_orbit_eV": 2.65, "magnetic_order": "none"}, "run_times": {"this_property": ["HSE06 single point with band energies, 2 runs (8 atoms): 14 s (20 k-points, bands at 3 k-points) and 17 s (3×3×3 k-mesh, bands at 9 k-points) on 16 vCPUs (AMD EPYC).", "HSE06+SOC single point with band energies (8 atoms, 20 k-points, bands at 3 k-points): 51 s on 16 vCPUs (AMD EPYC).", "Together these used 22 vCPU-minutes."]}}